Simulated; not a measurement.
{"series": "Local modes of Be_B–H_i(0) across hosts", "what_changes": "the host", "about": "These values are gathered from the members' own records, and the series may have further members that aren't given here. A pair of members is compared in the methods that have both. The methods disagree on it if two put it in opposite orders, each by more than any stated margin, and it's otherwise too close to tell if one is within that margin. Signs are counted likewise. A percentage is null where the mean size is within the margin. Agreement between methods doesn't show that they're right.", "quantities": [{"quantity": "the harmonic wavenumber of the highest local vibrational mode of the defect's light atoms and their neighbours, in cm⁻¹", "methods_and_checks": ["Plane-wave PAW DFT in VASP, by finite displacements, in cells of 64 to 224 sites. Each method relaxes the defect itself, on one fixed lattice. A mode counts as local only outside the host's phonon bands, so a defect with none may still vibrate faster than one whose mode lies in a gap between them. Another method's value is for the mode that is highest in r²SCAN, though it may not be that method's own highest. It's r²SCAN's value times their ratio, which may be from a smaller cell or fewer k-points. A small v is a vacancy. For modes of H, r²SCAN passed a check against 43 measured lines, mostly stretches, in Si, Ge, III–V and II–VI compounds and oxides. Taking the anharmonic fundamental where one is given, it was 3.3% off on average and 12% at worst, and its changes between defects in one host were 15% off, with the right sign in all 61 that were over 3%. Ten of those stretches have only a harmonic value, which was 5% too high on average. With the same anharmonic shifts, HSE06 was about 4% off (mostly too high), PBEsol 6% (mostly too low) and RPBE 3%."], "members": [{"member": "bulk hexagonal BN", "note": "In r²SCAN it lies 114% above the host's phonon bands. The light atom with the largest share is H (94%), which is nearest to N at 1.03 Å.", "r²SCAN": 3301.0, "HSE06": 3346.0, "PBEsol": 3160.0, "RPBE": 3254.0}, {"member": "cubic BN", "note": "In r²SCAN it lies 152% above the host's phonon bands. The light atom with the largest share is H (94%), which is nearest to N at 1.02 Å and Be at 1.40 Å.", "r²SCAN": 3304.0, "HSE06": 3352.0, "RPBE": 3068.0}, {"member": "zinc-blende BAs", "note": "In r²SCAN it lies 156% above the host's phonon bands. The light atom with the largest share is H (93%), which is nearest to Be at 1.39 Å and As at 1.64 Å.", "r²SCAN": 1870.0, "HSE06": 1892.0, "PBEsol": 1819.0, "RPBE": 1860.0}], "agreement": {"margin": 10.0, "all methods": {"on_each_member's_sign": {"agree": 3, "disagree": 0}, "on_each_pair's_order": {"agree": 2, "disagree": 0, "too_close_to_tell": 1}}, "HSE06 against r²SCAN": {"on_each_member's_sign": {"agree": 3, "disagree": 0}, "on_each_pair's_order": {"agree": 2, "disagree": 0, "too_close_to_tell": 1}, "mean_difference": 38.3, "mean_absolute_difference_as_percent_of_the_mean_size": 1.4, "mean_absolute_difference_in_changes_between_members_as_percent_of_their_mean_size": 1.8}, "RPBE against r²SCAN": {"on_each_member's_sign": {"agree": 3, "disagree": 0}, "on_each_pair's_order": {"agree": 2, "disagree": 0, "too_close_to_tell": 1}, "mean_difference": -97.7, "mean_absolute_difference_as_percent_of_the_mean_size": 3.5, "mean_absolute_difference_in_changes_between_members_as_percent_of_their_mean_size": 15.8}, "PBEsol against r²SCAN": {"on_each_member's_sign": {"agree": 2, "disagree": 0}, "on_each_pair's_order": {"agree": 1, "disagree": 0}, "mean_difference": -96.0, "mean_absolute_difference_as_percent_of_the_mean_size": 3.7, "mean_absolute_difference_in_changes_between_members_as_percent_of_their_mean_size": 6.3}}}]}